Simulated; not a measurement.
{"formula": "PbAc3Ga5O14", "space_group": "P321", "property": "band gap", "method": {"name": "HSE06, without phonons or spin–orbit coupling, but for the values that name the coupling", "program": "dft", "known_error": "In our tests on crystals other than halides to which it gave 4 to 6 eV, HSE06 missed 14 measured band gaps by 0.4 eV on average, nearly always too narrow, and 28 edges of absorption by as much, either way."}, "notes": ["HSE06's band edges were sought on its k-mesh, at points where the ground state's bands lie at or near their edges, and where its own levels pointed to a narrower gap. So a place that symmetry doesn't fix is usually taken from those bands, and is only rough.", "The change that spin–orbit coupling makes to the gap is from HSE06 made self-consistent with it.", "Coordinates of k are in the reciprocal axes of the conventional cell."], "structure": {"cell": {"a": 8.468, "c": 5.27}, "sites": [["Pb", "1a", 0, 0, 0], ["Ga", "2d", "1/3", "2/3", 0.4742], ["Ga", "3f", 0.7513, 0, 0.5], ["Ac", "3e", 0.4309, 0, 0], ["O", "2d", "1/3", "2/3", 0.8173], ["O", "6g", 0.0922, 0.2341, 0.7528], ["O", "6g", 0.1531, 0.6938, 0.3146]], "relaxed_in": "r²SCAN", "starting_structure": "a guess, made by putting other elements into another crystal's structure, and relaxing or resizing it with learned potentials"}, "values": {"band_gap_eV": 4.06, "gap_type": "indirect", "valence_top_at": "near k = (0, 0, 0.33)", "conduction_bottom_at": "Γ", "least_direct_gap_eV": 4.1, "least_direct_gap_at": "Γ", "band_gap_with_spin_orbit_eV": 4.01, "least_direct_gap_with_spin_orbit_eV": 4.04}, "ground_state": {"method": "r²SCAN", "program": "dft", "energy_above_hull_meV_per_atom": 0, "band_gap_eV": 3.04, "band_gap_with_spin_orbit_eV": 3.02, "magnetic_order": "none"}, "run_times": {"this_property": ["HSE06 single point with band energies, 2 runs (23 atoms): 31 s (18 k-points, bands at 3 k-points) and 32 s (16 k-points, bands at 1 k-point) on 32 vCPUs (Intel Xeon).", "HSE06+SOC single point with band energies (23 atoms, 16 k-points, bands at 1 k-point): 9.9 min on 32 vCPUs (Intel Xeon).", "Together these used 5.8 vCPU-hours."]}}